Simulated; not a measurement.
{"step": "cyclo[CCHCHCHCHCH]* → cyclo[CCCHCHCHCH]* + H*", "face": "Al₃Ti(110)", "method": "r²SCAN+rVV10 single points in two plane-wave PAW programs, our DFT code and VASP 6.6.1 (at 600 eV, mostly on its GW or hard potentials, with real-space projectors and from a rough start in RPBE), on a saddle and the minima on its two sides, as rev-vdW-DF2 made them from a learned potential's path. They share the slab of 84 atoms, the k-mesh and the smearing. Both values are without spin, so that they can be compared. rev-vdW-DF2 found no moment at the saddle, though r²SCAN may have a lower, magnetic state. The minima needn't be the lowest states of the reactants and products, and a star marks what is adsorbed. This tests the programs, and says nothing of the functional's own error.", "bonded": {"before": "C to 2 Al", "top": "C to 2 Al; C to 1 Al and 1 Ti; H to 1 Al and 1 Ti", "after": "C to 1 Al (×2); H to 2 Al and 1 Ti"}, "top_above_the_minimum_before_it_eV": {"our DFT code": 0.907, "VASP": 0.891, "difference": "0.016 eV, 1.8% of their mean size"}, "top_above_the_minimum_after_it_eV": {"our DFT code": 0.602, "VASP": 0.6, "difference": "0.002 eV, 0.3% of their mean size"}, "run_times": ["r²SCAN+rVV10 single point on a slab in our DFT code, with a search for lower electronic states, 3 runs (95 atoms): 110 to 432 s each on 16 vCPUs (AMD EPYC, Intel Xeon)."]}